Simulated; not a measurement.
{"formula": "Sr4Mg3F14", "space_group": "P-62m", "property": "Bader charges", "method": {"name": "r²SCAN, with Bader's analysis of the density", "program": "our DFT code", "known_error": "In our tests on over 100 crystals, our DFT code's and VASP's mean charges of an element differed by 0.01 e in the median, and by about 0.3 e at most, in perchlorates, where our DFT code's match a calculation with all the electrons."}, "notes": ["Sites are numbered by element in the order of the structure's list, and are given only where an element's atoms differ by 0.05 e or more.", "A Bader charge is not an oxidation state: in a salt it's usually smaller, and in an alloy it also counts how the atoms share the space.", "Our own script averages the atoms' charges, and gives any maximum of the density on a bond between two like atoms of a non-metal or metalloid to those atoms.", "The remaining notes are on the crystal's structure and ground state.", "The gap of a halide in r²SCAN is typically 25 to 35% too narrow, by our tests."], "structure": {"cell": {"a": 6.674, "c": 7.169}, "sites": [["Sr", "2c", "1/3", "2/3", 0], ["Sr", "2e", 0, 0, 0.2377], ["Mg", "3g", 0.4619, 0, 0.5], ["F", "2d", "1/3", "2/3", 0.5], ["F", "3f", 0.7345, 0, 0], ["F", "3g", 0.7571, 0, 0.5], ["F", "6i", 0.3928, 0, 0.2369]], "relaxed_in": "r²SCAN", "starting_structure": "a guess, made by putting other elements into another crystal's structure, and relaxing or resizing it with learned potentials"}, "values": {"mean_charges_e": {"Sr": 1.73, "Mg": 1.79, "F": -0.88}, "charges_of_unlike_sites_e": {"F1": -0.9, "F2": -0.85, "F3": -0.89, "F4": -0.88}, "mean_basin_volumes_Å3": {"Sr": 15.8, "Mg": 4.7, "F": 14.2}}, "ground_state": {"method": "r²SCAN", "program": "our DFT code", "energy_above_hull_meV_per_atom": 25, "magnetic_order": "none"}, "run_times": {"this_property": ["Our DFT code, r²SCAN single point with Bader charges (21 atoms, 6×6×6 k-mesh): 30 s on 4 vCPUs (AMD EPYC)."]}}